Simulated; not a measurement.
{"formula": "Hf3Zr3NiSn2", "space_group": "P-62m", "property": "Bader charges", "method": {"name": "r²SCAN, with Bader's analysis of the density", "program": "our DFT code", "known_error": "In our tests on over 100 crystals, our DFT code's and VASP's mean charges of an element differed by 0.01 e in the median, and by about 0.3 e at most, in perchlorates, where our DFT code's match a calculation with all the electrons."}, "notes": ["A Bader charge is not an oxidation state: in a salt it's usually smaller, and in an alloy it also counts how the atoms share the space.", "Our own script averages the atoms' charges, and gives any maximum of the density on a bond between two like atoms of a non-metal or metalloid to those atoms.", "Electrons between the atoms, as in an electride, count as an atom's unless the density has a maximum there.", "The values leave out spin–orbit coupling."], "values": {"mean_charges_e": {"Hf": 0.88, "Zr": 1.04, "Ni": -2.28, "Sn": -1.75}, "mean_basin_volumes_Å3": {"Hf": 18.7, "Zr": 17.7, "Ni": 21.5, "Sn": 29.6}}, "structure": {"cell": {"a": 7.861, "c": 3.551}, "sites": [["Hf", "3f", 0.2395, 0, 0], ["Zr", "3g", 0.6028, 0, 0.5], ["Ni", "1b", 0, 0, 0.5], ["Sn", "2c", "1/3", "2/3", 0]], "relaxed_in": "r²SCAN", "starting_structure": "a guess, made by putting other elements into another crystal's structure, and relaxing or resizing it with learned potentials"}, "ground_state": {"method": "r²SCAN", "program": "our DFT code", "energy_above_hull_meV_per_atom": 0, "magnetic_order": "none"}, "run_times": {"this_property": ["Our DFT code, r²SCAN single point with Bader charges (9 atoms, 686 k-points): 97 s on 4 vCPUs (AMD EPYC)."]}}